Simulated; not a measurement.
{"material": "P6₃/mmc Cr₂AlC(10-10) on Cmc2₁ SrBi₂Ta₂O₉(110)", "family": "metals on semiconductors and insulators", "design": {"substrate": "SrBi2Ta2O9", "film": "Cr2AlC", "fit": 1}, "method": "One abrupt interface between two stoichiometric slabs in vacuum, at 0 K, with the film strained to the substrate. Indices are on the axes of each space group's standard setting. Each crystal was relaxed beforehand in r²SCAN+rVV10 in VASP. The learned potential PET-MAD ranked its faces and endings, and with D3 chose the arrangement, and but for magnetic metals and some other magnets set the film's thinning and inner displacements and each slab's far face, which DFT holds as they are. r²SCAN+rVV10 in our DFT code (PAW, 480 eV, dipole correction) relaxed up to 6 Å on each side of the interface, and the same atoms of each slab alone, for up to three pairs of endings. The values are those of the pair with the highest work of separation less the cost of its two cuts, which is the potential's less what the bare slabs gain in DFT. Band edges are those of the unstrained bulk crystals in HSE06, plus any spin–orbit shift from r²SCAN in VASP, lined up by the atoms' potentials in each slab's middle, and followed to the interface along any field there.", "check_against_measurements": {"summary": "The barriers were compared with published measurements on 249 pairs, whatever face was measured and with a pair's two barriers related by its measured gap, and were 0.45 eV off for electrons and 0.53 for holes (root mean square), with the largest misses on wide gaps. Their differences between two substrates under one metal beat predicting none, though for electrons only narrowly without the gaps of over 5 eV, but those between two metals on one substrate didn't: they were 0.44 eV off against 0.38, though 70% of those measured at 0.2 eV or more had the right sign. The works were compared with those of 62 pairs, mostly from liquid drops on ceramics or glass and then raised by 28% (the median by which the solid metals' calculated surface energies exceed their liquids' measured surface tensions), and were 0.76 J/m² too high on average, most of all on nitrides, SiC and diamond, and their differences were worse than predicting none (1.04 against 0.54 J/m²). The dipole is unchecked. Where two metals' barriers were calculated to differ by 0.65 eV or more, the measured difference was typically a third of that, so a ranking of metals is the calculation's, and may not hold in real contacts. The 25 electron barriers that were calculated at 0.6 eV or less, with 1.5 eV or more for holes, were 0.5 eV too low on average. About a fifth of the library was added after this comparison: most of its magnets, ordered alloys and semimetals, every crystal of over 24 atoms, and those with Pr, Nd or a noble gas. Eleven electron barriers with those metals, seven of them Cr's, were then 0.77 eV off, or 0.43 without Cr on BN, which was 2.2 eV too low. Three more were stopped unfinished.", "properties": {"electron barrier": {"bar": "missed, with an error in a change of substrate of 0.63 eV, against a bar of 0.40 and 1.31 for predicting no change", "least_change_taken_as_resolved": "0.65 eV"}, "hole barrier": {"bar": "missed, with an error in a change of substrate of 0.80 eV, against a bar of 0.40 and 1.71 for predicting no change", "least_change_taken_as_resolved": "0.8 eV"}}, "failed": {"a barrier's change between two metals on one substrate": "an error of 0.44 eV, against a bar of 0.40 and 0.38 for predicting no change", "work of separation": "an error in a change of 1.04 J/m², against a bar of 0.45 and 0.54 for predicting no change"}}, "known_limit": "Against measurements of liquid metals on crystals with a gap, this method's works of separation did worse than predicting no change. They are those of ideal, clean faces, and can be many times the measured ones, above all on diamond, SiC and nitrides. Our DFT code often warns that a k-mesh, which is shifted off Γ, lacks the crystal's symmetry. For 107 bulk crystals with that warning, the HSE06 gaps were within 0.1 eV of VASP's. Its effect on the slabs is untested.", "warnings": ["Cr₂AlC is taken to have no magnetic order, and so has no spin here, whether or not r²SCAN would give it a moment.", "Only those faces of SrBi₂Ta₂O₉ that have small cells were tried, so it may have one of lower energy.", "Nothing tests how far the two crystals would react in time, or whether this interface could be grown. Other faces, endings or oxygen contents can give very different values."], "caution": "Some of these results are doubtful; see the notes after them.", "substrate": {"formula": "SrBi2Ta2O9", "space_group": "Cmc2_1", "lattice_lengths_A": [24.755, 5.533, 5.518], "face": "(110)", "cells_in_the_ending": 1, "outer_planes_before_relaxing": "O, BiO at 0.8 Å, TaO₂ at 1.3 Å, SrO₂ at 1.7 Å (the cut goes through a plane of BiO₂, and leaves it partly filled, with O)", "on_the_relaxed_bare_face": "each element's outermost atom lies at a depth of 0.0 Å for O, 0.7 Å for Bi, 1.1 Å for Ta and 1.1 Å for Sr", "hse06_gap_eV": 3.74, "r2scan_rvv10_gap_without_spin_orbit_coupling_eV": 2.9, "spin_orbit_coupling_included": true, "bare_ionisation_energy_eV": 7.17, "bare_electron_affinity_eV": 3.43}, "film": {"formula": "Cr2AlC", "space_group": "P6_3/mmc", "lattice_lengths_A": [2.824, 2.824, 12.603], "face": "(10-10)", "cells_in_the_ending": 1, "outer_planes_before_relaxing": "Al, Cr₂ at 0.8 Å, C₂ at 1.6 Å, Cr₂Al at 2.4 Å", "on_the_relaxed_bare_face": "each element's outermost atom lies at a depth of 0.0 Å for Al, 1.0 Å for Cr and 1.5 Å for C", "note": "The lattice lengths are the unstrained crystal's, and the bare levels the strained film's.", "bare_work_function_eV": 4.44}, "fit": "2 cells of Cr₂AlC(10-10) on 1 of SrBi₂Ta₂O₉(110), with [1-210] along [001], in 70.0 Å² and 192 atoms; the film is strained by +0.6% and −2.3% in the plane and +1.2% along its normal", "values": {"electron_barrier_eV": 0.18, "hole_barrier_eV": 3.56, "work_of_separation_J_per_m2": 1.35, "shortest_distance_across_A": 1.82, "interface_dipole_eV": 0.83}, "standard_errors": {"electron_barrier_eV": 0.2, "hole_barrier_eV": 0.2, "interface_dipole_eV": 0.2}, "definitions": {"electron_barrier_eV": "The substrate's conduction edge less the Fermi level.", "hole_barrier_eV": "The Fermi level less the substrate's valence edge.", "work_of_separation_J_per_m2": "The energy to part the interface into two relaxed slabs, with the film still strained.", "shortest_distance_across_A": "The shortest distance between an atom of the substrate and one of the film.", "interface_dipole_eV": "How far joining raises the film's levels against the substrate's, from where a common vacuum level puts them.", "standard_errors": "Rough allowances for tied endings, a field in a slab, charge in r²SCAN's bands or a semimetal's gap on the k-mesh. They aren't statistical, and leave out the method's own error."}, "search": ["the learned potential PET-MAD, with D3's dispersion, relaxed 30 placings of 3 pairs of endings, and has a work of separation of 1.46 J/m² for this one", "SrBi₂Ta₂O₉ ends, before relaxing and in one cell of its face, in O, BiO at 0.8 Å, TaO₂ at 1.3 Å, SrO₂ at 1.7 Å (the cut goes through a plane of BiO₂, and leaves it partly filled, with O)", "Cr₂AlC ends, before relaxing and in one cell of its face, in Al, Cr₂ at 0.8 Å, C₂ at 1.6 Å, Cr₂Al at 2.4 Å"], "other_endings": ["in the same DFT with SrBi₂Ta₂O₉ ending in O, BiO at 1.0 Å, TaO₂ at 1.5 Å, SrO₂ at 1.9 Å (the cut goes through a plane of BiO₃, and leaves it partly filled, with O), which ranks 0.07 J/m² behind: electron barrier 0.20 eV, hole barrier 3.53 eV, dipole +0.64 eV and work of separation 1.28 J/m², with a bare ionisation energy of 7.32 eV for SrBi₂Ta₂O₉ and Cr–O nearest across (its joined cell's furthest atom, of Bi, moved 2.45 Å; less sure, for charge in r²SCAN's own bands, a rearranged joined cell and the start of a reaction or of mixing)", "in the same DFT with SrBi₂Ta₂O₉ ending in BiO, O at 0.4 Å, O at 0.7 Å, Ta at 1.2 Å (the cut goes through a plane of BiO₃, and leaves it partly filled, with BiO), which ranks 0.29 J/m² behind: electron barrier 0.52 eV, hole barrier 3.21 eV, dipole +0.79 eV and work of separation 1.04 J/m², with a bare ionisation energy of 6.86 eV for SrBi₂Ta₂O₉ and Al–O nearest across (its joined cell's furthest atom, of O, moved 0.94 Å; less sure, for a rearranged bare slab)"], "bonding": "shortest distance across 1.82 Å (Cr–O, the film's atom first); contacts within 1.17 times their covalent radii and 0.7 Å of both atoms' shortest: Cr–O 8.6 per nm² at 1.82–2.27 Å, Al–O 2.9 per nm² at 1.82–1.85 Å, Cr–Bi 2.9 per nm² at 2.65–2.79 Å, Cr–Ta 1.4 per nm² at 2.69 Å, Al–Bi 2.9 per nm² at 2.81–2.92 Å, C–Sr 1.4 per nm² at 3.10 Å", "structure": {"cell_A": [[5.518, 0.0, 0.0], [0.0, 12.683, 0.0], [0.0, 0.0, 48.0]], "symbols": "O Bi O O Ta O O Sr O Ta O O O Bi Bi O O O Ta O Sr O O Ta O O Bi O O Bi O O Ta O O Sr O Ta O O O Bi Bi O O O Ta O Sr O O Ta O O Bi O O Bi O O Ta O O Sr O Ta O O O Bi Bi O O O Ta O Sr O O Ta O O Bi O O Bi O O Ta O O Sr O Ta O O O Bi Bi O O O Ta O Sr O O Ta O O Bi O Al Cr Cr C C Cr Cr Al Cr Cr Al C C Cr Cr Al Cr Cr Al C C Cr Cr Al Cr Cr Al C C Cr Cr Al Cr Cr Al C C Cr Cr Al Al Cr Cr C C Cr Cr Al Cr Cr Al C C Cr Cr Al Cr Cr Al C C Cr Cr Al Cr Cr Al C C Cr Cr Al Cr Cr Al C C Cr Cr Al", "substrate_atoms": 112, "positions_from_the_learned_potential_A": [[4.38, 2.94, 6.65], [5.14, 12.45, 7.55], [4.4, 6.86, 7.62], [2.93, 0.79, 7.77], [3.07, 2.69, 7.86], [2.58, 4.73, 7.8], [1.07, 10.96, 8.29], [0.1, 4.7, 7.91], [3.94, 10.88, 8.28], [3.02, 6.51, 8.75], [1.33, 2.69, 9.07], [4.15, 2.89, 9.35], [2.64, 8.23, 9.41], [5.33, 9.42, 9.35], [2.52, 11.8, 9.64], [5.33, 0.38, 9.55], [1.29, 5.87, 9.83], [4.09, 5.79, 10.11], [0.13, 2.05, 10.47], [1.24, 10.32, 10.9], [2.75, 3.95, 11.05], [4.01, 10.3, 10.94], [0.15, 3.86, 11.26], [0.13, 6.03, 11.37], [0.12, 7.86, 11.48], [1.55, 1.55, 11.69], [2.53, 8.8, 11.77], [4.29, 1.6, 11.89], [1.6, 5.7, 12.63], [5.3, 11.14, 12.72], [4.36, 5.65, 12.86], [2.91, 12.07, 13.11], [2.83, 1.27, 13.18], [2.89, 3.37, 13.41], [1.3, 9.64, 13.57], [0.03, 3.32, 13.62], [4.06, 9.62, 13.68], [2.83, 5.37, 14.1], [1.41, 1.36, 14.53], [4.17, 1.33, 14.69], [2.91, 7.1, 14.84], [5.3, 8.11, 14.87], [2.55, 10.61, 15.09], [0.15, 11.62, 15.13], [1.41, 4.71, 15.27], [4.17, 4.67, 15.44], [0.07, 0.67, 15.86], [1.3, 9.1, 16.29], [2.79, 2.71, 16.34], [4.06, 9.08, 16.39], [0.13, 2.67, 16.56], [0.07, 4.77, 16.78], [0.15, 6.65, 16.85], [1.6, 0.39, 17.11], [2.55, 7.58, 17.25], [4.36, 0.34, 17.34], [1.6, 4.49, 18.03], [5.3, 9.93, 18.12], [4.36, 4.44, 18.26], [2.91, 10.86, 18.51], [2.83, 0.06, 18.58], [2.89, 2.16, 18.81], [1.3, 8.43, 18.97], [0.03, 2.11, 19.02], [4.06, 8.41, 19.08], [2.83, 4.16, 19.5], [1.41, 0.16, 19.93], [4.17, 0.12, 20.09], [2.91, 5.89, 20.24], [5.3, 6.9, 20.27], [2.55, 9.4, 20.49], [0.15, 10.41, 20.53], [1.41, 3.5, 20.67], [4.17, 3.46, 20.84], [0.07, 12.14, 21.26], [1.3, 7.89, 21.69], [2.79, 1.51, 21.74], [4.06, 7.87, 21.79], [0.13, 1.46, 21.95], [0.07, 3.56, 22.18], [0.15, 5.44, 22.25], [1.6, 11.86, 22.51], [2.55, 6.37, 22.65], [4.36, 11.81, 22.74], [1.52, 3.24, 23.53], [5.3, 8.68, 23.43], [4.3, 3.15, 23.6], [2.98, 9.71, 23.98], [2.86, 11.58, 23.95], [2.79, 0.91, 24.23], [1.26, 7.28, 24.36], [0.08, 0.96, 24.36], [4.01, 7.3, 24.52], [2.87, 3.0, 24.91], [1.36, 11.52, 25.3], [4.15, 11.73, 25.56], [3.02, 4.7, 25.54], [5.05, 5.78, 26.09], [2.57, 8.23, 25.83], [4.94, 9.33, 26.7], [1.49, 2.27, 26.21], [4.21, 2.13, 26.18], [0.07, 11.13, 26.66], [0.78, 7.01, 27.5], [2.78, 0.38, 27.17], [3.56, 6.78, 27.33], [0.19, 0.19, 27.53], [0.09, 2.45, 27.51], [5.44, 4.25, 27.62], [1.87, 10.78, 27.84], [3.13, 3.13, 29.31], [0.59, 2.13, 29.26], [4.72, 3.05, 41.35], [0.58, 5.09, 40.44], [0.58, 1.0, 40.45], [4.72, 12.47, 39.99], [4.72, 6.3, 39.99], [0.58, 7.25, 39.03], [0.58, 11.53, 39.03], [0.58, 3.05, 39.0], [4.72, 5.16, 38.25], [4.72, 0.94, 38.25], [4.72, 9.39, 38.37], [0.58, 12.53, 37.43], [0.58, 6.25, 37.43], [1.96, 7.33, 36.6], [1.96, 11.45, 36.6], [1.96, 3.04, 36.61], [0.58, 5.14, 35.81], [0.58, 0.96, 35.8], [0.58, 9.39, 35.8], [4.71, 12.56, 35.0], [4.72, 6.22, 35.0], [0.58, 7.3, 34.17], [0.58, 11.48, 34.17], [0.57, 3.04, 34.21], [4.72, 5.14, 33.37], [4.72, 0.95, 33.37], [4.72, 9.38, 33.39], [0.57, 12.55, 32.55], [0.59, 6.22, 32.54], [1.97, 7.31, 31.7], [1.94, 11.49, 31.72], [1.91, 3.03, 31.82], [0.62, 5.19, 30.96], [0.55, 0.92, 30.84], [0.54, 9.37, 30.98], [4.65, 12.52, 30.02], [4.77, 6.12, 29.99], [0.64, 7.17, 29.2], [0.55, 11.48, 29.28], [4.72, 9.25, 28.54], [1.96, 3.05, 41.35], [3.34, 5.09, 40.44], [3.34, 1.0, 40.45], [1.96, 12.47, 39.99], [1.96, 6.3, 39.99], [3.34, 7.25, 39.03], [3.34, 11.53, 39.03], [3.34, 3.05, 39.0], [1.96, 5.16, 38.25], [1.96, 0.94, 38.25], [1.96, 9.39, 38.37], [3.34, 12.53, 37.43], [3.34, 6.25, 37.43], [4.72, 7.33, 36.6], [4.72, 11.45, 36.6], [4.72, 3.04, 36.61], [3.34, 5.14, 35.81], [3.34, 0.96, 35.8], [3.34, 9.39, 35.8], [1.96, 12.56, 35.0], [1.96, 6.22, 35.0], [3.34, 7.31, 34.18], [3.34, 11.47, 34.18], [3.34, 3.04, 34.18], [1.98, 5.14, 33.38], [1.94, 0.95, 33.37], [1.95, 9.38, 33.37], [3.33, 12.54, 32.56], [3.34, 6.24, 32.57], [4.73, 7.27, 31.69], [4.72, 11.48, 31.75], [4.75, 3.04, 31.72], [3.36, 5.2, 30.94], [3.31, 0.87, 30.93], [3.36, 9.34, 31.04], [1.95, 12.59, 30.0], [2.0, 6.17, 30.02], [3.42, 7.15, 29.19], [3.29, 11.32, 29.52], [1.99, 9.27, 28.85]], "relaxed_positions_A": [[4.38, 2.94, 6.65], [5.14, 12.45, 7.55], [4.4, 6.86, 7.62], [2.93, 0.79, 7.77], [3.07, 2.69, 7.86], [2.58, 4.73, 7.8], [1.07, 10.96, 8.29], [0.1, 4.7, 7.91], [3.94, 10.88, 8.28], [3.02, 6.51, 8.75], [1.33, 2.69, 9.07], [4.15, 2.89, 9.35], [2.64, 8.23, 9.41], [5.33, 9.42, 9.35], [2.52, 11.8, 9.64], [5.33, 0.38, 9.55], [1.29, 5.87, 9.83], [4.09, 5.79, 10.11], [0.13, 2.05, 10.47], [1.24, 10.32, 10.9], [2.75, 3.95, 11.05], [4.01, 10.3, 10.94], [0.15, 3.86, 11.26], [0.13, 6.03, 11.37], [0.12, 7.86, 11.48], [1.55, 1.55, 11.69], [2.53, 8.8, 11.77], [4.29, 1.6, 11.89], [1.6, 5.7, 12.63], [5.3, 11.14, 12.72], [4.36, 5.65, 12.86], [2.91, 12.07, 13.11], [2.83, 1.27, 13.18], [2.89, 3.37, 13.41], [1.3, 9.64, 13.57], [0.03, 3.32, 13.62], [4.06, 9.62, 13.68], [2.83, 5.37, 14.1], [1.41, 1.36, 14.53], [4.17, 1.33, 14.69], [2.91, 7.1, 14.84], [5.3, 8.11, 14.87], [2.55, 10.61, 15.09], [0.15, 11.62, 15.13], [1.41, 4.71, 15.27], [4.17, 4.67, 15.44], [0.07, 0.67, 15.86], [1.3, 9.1, 16.29], [2.79, 2.71, 16.34], [4.06, 9.08, 16.39], [0.13, 2.67, 16.56], [0.07, 4.77, 16.78], [0.15, 6.65, 16.85], [1.6, 0.39, 17.11], [2.55, 7.58, 17.25], [4.36, 0.34, 17.34], [1.6, 4.49, 18.03], [5.3, 9.93, 18.12], [4.36, 4.44, 18.26], [2.91, 10.86, 18.51], [2.83, 0.06, 18.58], [2.89, 2.16, 18.81], [1.3, 8.43, 18.97], [0.03, 2.11, 19.02], [4.06, 8.41, 19.08], [2.83, 4.16, 19.5], [1.41, 0.16, 19.93], [4.17, 0.12, 20.09], [2.91, 5.89, 20.24], [5.3, 6.9, 20.27], [2.55, 9.4, 20.49], [0.15, 10.41, 20.53], [1.41, 3.5, 20.67], [4.17, 3.46, 20.84], [0.07, 12.14, 21.26], [1.3, 7.89, 21.69], [2.79, 1.51, 21.74], [4.06, 7.87, 21.79], [0.13, 1.46, 21.95], [0.07, 3.56, 22.18], [0.15, 5.44, 22.25], [1.6, 11.86, 22.51], [2.55, 6.37, 22.65], [4.36, 11.81, 22.74], [1.53, 3.23, 23.48], [5.24, 8.62, 23.51], [4.32, 3.16, 23.59], [2.97, 9.69, 23.88], [2.86, 11.52, 23.95], [2.82, 0.92, 24.21], [1.2, 7.17, 24.36], [0.08, 0.94, 24.35], [3.96, 7.22, 24.5], [2.86, 2.98, 24.89], [1.41, 11.55, 25.33], [4.18, 11.7, 25.53], [2.95, 4.68, 25.5], [5.07, 5.71, 25.98], [2.44, 7.97, 26.03], [5.03, 9.32, 26.7], [1.49, 2.25, 26.18], [4.21, 2.15, 26.16], [0.1, 11.12, 26.65], [0.81, 6.92, 27.33], [2.82, 0.37, 27.12], [3.59, 6.64, 27.31], [0.15, 0.18, 27.52], [0.1, 2.46, 27.51], [5.45, 4.26, 27.62], [1.92, 10.83, 27.9], [3.12, 3.11, 29.28], [0.59, 2.12, 29.25], [4.71, 3.03, 41.37], [0.57, 5.07, 40.46], [0.57, 0.98, 40.46], [4.71, 12.45, 40.01], [4.71, 6.28, 40.0], [0.57, 7.23, 39.04], [0.57, 11.51, 39.04], [0.57, 3.03, 39.01], [4.71, 5.14, 38.27], [4.71, 0.92, 38.27], [4.71, 9.37, 38.38], [0.57, 12.51, 37.44], [0.57, 6.23, 37.45], [1.95, 7.31, 36.61], [1.95, 11.43, 36.61], [1.95, 3.02, 36.62], [0.57, 5.12, 35.82], [0.57, 0.94, 35.82], [0.57, 9.37, 35.81], [4.71, 12.54, 35.01], [4.71, 6.2, 35.01], [0.58, 7.27, 34.16], [0.56, 11.45, 34.18], [0.57, 3.03, 34.22], [4.72, 5.12, 33.38], [4.71, 0.93, 33.38], [4.71, 9.35, 33.38], [0.55, 12.53, 32.56], [0.59, 6.2, 32.53], [1.97, 7.28, 31.68], [1.93, 11.48, 31.75], [1.9, 3.02, 31.82], [0.61, 5.17, 30.95], [0.53, 0.92, 30.87], [0.55, 9.35, 30.92], [4.63, 12.53, 30.04], [4.78, 6.07, 29.96], [0.65, 7.08, 29.14], [0.52, 11.48, 29.28], [4.72, 9.23, 28.52], [1.95, 3.03, 41.37], [3.33, 5.07, 40.46], [3.33, 0.98, 40.46], [1.95, 12.45, 40.01], [1.95, 6.28, 40.0], [3.33, 7.23, 39.04], [3.33, 11.51, 39.04], [3.33, 3.03, 39.01], [1.95, 5.14, 38.27], [1.95, 0.92, 38.27], [1.95, 9.37, 38.38], [3.33, 12.51, 37.44], [3.33, 6.23, 37.45], [4.71, 7.31, 36.61], [4.71, 11.43, 36.61], [4.71, 3.02, 36.62], [3.33, 5.12, 35.82], [3.33, 0.94, 35.82], [3.33, 9.37, 35.81], [1.95, 12.54, 35.01], [1.95, 6.2, 35.01], [3.34, 7.27, 34.17], [3.33, 11.46, 34.17], [3.33, 3.03, 34.19], [1.96, 5.13, 33.39], [1.93, 0.93, 33.39], [1.95, 9.36, 33.36], [3.32, 12.56, 32.56], [3.34, 6.2, 32.55], [4.72, 7.25, 31.71], [4.7, 11.46, 31.75], [4.73, 3.03, 31.72], [3.36, 5.17, 30.93], [3.31, 0.87, 30.94], [3.36, 9.32, 30.99], [1.91, 12.62, 30.06], [2.0, 6.13, 30.0], [3.45, 7.1, 29.17], [3.22, 11.34, 29.54], [2.01, 9.23, 28.78]], "largest_force_eV_per_A": 0.015}, "notes_on_the_results": {"warnings": ["SrBi₂Ta₂O₉'s bare levels, and so the dipole, are those of its partly filled plane, and may be far from a real surface's. So may the line-up, where the crystals hardly bond.", "The Fermi level has reached r²SCAN's own conduction band, whose carriers hold it back, so the barriers are less sure. The edges are read just behind the relaxed atoms.", "The joined cell has rearranged, moving an atom of Bi in SrBi₂Ta₂O₉ by 2.5 Å, and another search could end elsewhere.", "The crystals have begun to react or mix, and the values include that. These atoms have lost at least half of their shortest bonds to their own crystal, and are bonded to the other: 1 Bi of SrBi₂Ta₂O₉ (from O to Cr)."]}, "run_times": ["structure search with the learned potential PET-MAD and D3 (192 atoms): 758 s on 16 vCPUs (Intel Xeon).", "r²SCAN+rVV10 potentials and edges of a bulk crystal in our DFT code (28 atoms): 16 s on 16 vCPUs (AMD EPYC).", "HSE06 band edges of a bulk crystal in our DFT code (28 atoms): 33 s on 60 vCPUs (AMD EPYC).", "r²SCAN+rVV10 relaxation of a slab in our DFT code, 7 runs (80 to 192 atoms): 133 to 1,270 s each on 16 vCPUs (AMD EPYC, Intel Xeon).", "r²SCAN+rVV10 single point of a slab in our DFT code, 3 runs (192 atoms): 351 to 419 s each on 60 vCPUs (Intel Xeon).", "r²SCAN+rVV10 single point of a slab in our DFT code, 4 runs (80 to 112 atoms): 82 to 399 s each on 16 vCPUs (Intel Xeon)."]}